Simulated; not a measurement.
{"property": "local vibrational modes of a defect", "host": "monoclinic ZrO₂", "formula": "ZrO2", "defect": "C on a site of O paired with Ga on a site of Zr", "symbol": "C_O–Ga_Zr", "charge": "+1", "space_group_of_the_host": "P2_1/c", "series": ["Local modes of C on a site of O paired with another defect, in monoclinic ZrO₂", "Local modes of C_O–Ga_Zr in monoclinic ZrO₂, by charge", "Local modes of C_O–Ga_Zr(+1) across hosts"], "method": "Every value is calculated by DFT, and not measured, in the plane-wave PAW program VASP 6.6.1, and is in the meta-GGA r²SCAN unless it's under another method's name. The cell has 72 sites, on the lattice of r²SCAN in our DFT code, with one mean-value k-point, a cutoff of 500 eV and the PAW files C_GW_new, Ga_d_GW, O_GW_new and Zr_sv_GW. Its charge has a uniform background, and its forces no correction for that. Each run began with a rough one in PBEsol, from neutral atoms, whose mismatch in charge can set off a BRMIX warning there. The form and spin that it starts from were the lowest at this charge in HSE06, in a search of many sites, shapes and spins in our DFT code, on an earlier build, in which this charge is stable for some Fermi levels. That leaves out states whose carrier spreads into the host's bands. Such a search misses a lower form in about 4% of cases. r²SCAN relaxed that start, and moved the light atom (C#1) by ±0.02 Å along three axes. The other force constants began as the perfect supercell's in r²SCAN, with guessed springs for new bonds. Those that a local mode needs were then calculated, by further moves along it, until at least 95% of it lay along calculated moves. That analysis is by our own code. To compare methods, the screened hybrid HSE06 and the GGAs PBEsol and RPBE were each set to relax the defect in that cell, and to move it there along the highest of those modes, up to three (only the highest of a degenerate set), allowing for a small change in their shape. All keep that one lattice. Each method's own would change its values. There is no dispersion term, spin–orbit coupling, temperature or zero-point expansion of the lattice.", "lab_check": "For modes of heavier atoms, r²SCAN passed a check against 45 measured lines in semiconductors, with none in an oxide. It found no mode for one. Its harmonic values of the rest were 2.0% off on average and 9% at worst, and its changes between defects in one host were 8% off, with the right sign in 269 of the 270 that were over 3%. HSE06 was about 2% off, and PBEsol and RPBE 3 to 4% too low. Over both H and heavier atoms, 45 isotope shifts were 4.6% off. Most of the measured lines were read in abstracts, reviews and tables, and no mode in a gap of the host's bands was among them.", "known_error": "In 95 defects in oxides, nitrides and other crystals with wide gaps, a cell of about twice this size changed local modes by 0.5% on average and 2.6% at most, but for one that relaxed otherwise. A 2×2×2 k-mesh changed those of about 120 defects by 0.2% on average and 3% at most. Harder PAW files at 950 eV changed 115 defects' modes by 0.5% on average and 7% at most. Moving every atom changed three defects' by at most 0.2%. A mode near a band's edge can count as local in one cell and not in another, and one can be missed if it's weakly localised, above all in a gap, or if it lies mostly on a displaced neighbour. Under 1,000 cm⁻¹ HSE06's values, which come from its forces, are now and then rough. ", "definitions": "A local mode here lies outside the perfect crystal's phonon bands (over 1% above their top, or in a gap and 2.5% clear of them), and has at least 30% of its kinetic energy on the light atoms and their neighbours. The defect's other atoms may have modes of their own, which are given apart, and only where they were calculated and lie over 2% above the bands. The point group is that of the atoms within about 3 Å of the defect, to 0.05 Å. Modes that it makes degenerate are given as one, at their mean, since the cell's shape and its k-points can split them, and can lower the point group too. Wavenumbers are harmonic unless they're called anharmonic, and are for each element's commonest isotope. Whether a mode shows in infrared absorption or Raman scattering isn't calculated. A light atom's force constants and own wavenumbers are with every other atom held, along its three principal axes, and aren't lines of a spectrum. Its quartiles are those of the wavenumbers among which its kinetic energy along that axis is shared once all atoms move. Inside the host's bands these are rough, since they rest mostly on the perfect crystal's force constants, and are no sharp lines. A small v is a vacancy.", "notes": ["In the search r²SCAN preferred a somewhat different structure, so in r²SCAN this one may be metastable."], "structure_in_r²SCAN": {"shape": "One C lies between the sites, with 2 O at 1.43 Å, 1 Ga at 1.89 Å and 1 Zr at 2.39 Å. One Ga lies 0.64 Å from a 7-fold site of Zr, with 1 C at 1.89 Å and 4 O at 1.94 to 2.05 Å. A 3-fold site of O is empty, 1.63 Å from the C and 2.53 Å from the Ga. Those two atoms are 1.89 Å apart.", "point_group": "C1", "atoms_Å": {"C#1": "0.000 0.000 0.000", "O#2": "-0.886 1.091 0.264", "O#3": "-0.215 -1.089 0.908", "Ga#4": "1.769 0.523 0.421", "Zr#5": "-1.422 0.767 -1.763"}, "largest_force_left_eV/Å": 0.008}, "electrons_in_r²SCAN": {"net_spin_μB": 0, "least_gap_within_one_spin_at_the_k_point_eV": 2.18, "energies_of_other_net_spins_above_it_unrelaxed_eV": {"2 μB": 2.26}}, "top_of_the_host's_phonon_bands_in_r²SCAN": "806 cm⁻¹, from the force constants of a perfect cell of 144 sites. Those lack the long-range field of the longest longitudinal optical waves, which may lie higher, or in a gap. Without that field a gap among the optical bands can also close, and a mode in it then isn't listed.", "local_modes": [{"r²SCAN_wavenumber_cm⁻¹": 1013, "degeneracy": 1, "lies": "26% above the host's phonon bands", "shares_of_its_kinetic_energy": {"C#1": 0.68, "O#2": 0.16, "O#3": 0.13}, "moves_for_a_longest_of_1": {"C#1": "0.96 0.11 -0.24", "O#2": "-0.30 0.26 0.15", "O#3": "-0.21 -0.25 0.20", "Ga#4": "-0.06 -0.02 -0.02"}, "changes_of_bonds_with_those_moves": {"C#1–O#2": 0.97, "C#1–O#3": 0.73, "C#1–Ga#4": -0.94, "C#1–Zr#5": 0.37}, "isotopes_in_r²SCAN": [{"change": "¹³C in place of ¹²C at C#1", "wavenumber_cm⁻¹": 987, "shift_cm⁻¹": -26.3}], "by_method_cm⁻¹": {"r²SCAN": 1013, "HSE06": 1048, "PBEsol": 1004, "RPBE": 984}, "methods'_range_as_%_of_their_mean": 6.3}, {"r²SCAN_wavenumber_cm⁻¹": 882, "degeneracy": 1, "lies": "9% above the host's phonon bands", "motion": "C#1 moves to and fro between O#2 and O#3, lengthening one distance as it shortens the other: an asymmetric stretch.", "shares_of_its_kinetic_energy": {"C#1": 0.53, "O#3": 0.28, "O#2": 0.1}, "moves_for_a_longest_of_1": {"C#1": "-0.32 0.81 -0.49", "O#2": "0.23 -0.28 -0.07", "O#3": "-0.19 -0.49 0.36"}, "changes_of_bonds_with_those_moves": {"C#1–O#2": -1.09, "C#1–O#3": 1.5, "C#1–Ga#4": 0.21, "C#1–Zr#5": -0.84}, "isotopes_in_r²SCAN": [{"change": "¹³C in place of ¹²C at C#1", "wavenumber_cm⁻¹": 864, "shift_cm⁻¹": -18.0}, {"change": "¹⁸O in place of ¹⁶O at O#3", "wavenumber_cm⁻¹": 868, "shift_cm⁻¹": -14.1}], "by_method_cm⁻¹": {"r²SCAN": 882, "HSE06": 941, "PBEsol": 906, "RPBE": 875}, "methods'_range_as_%_of_their_mean": 7.4}], "light_atoms_in_r²SCAN": [{"atom": "C#1", "neighbours_Å": {"O#2": 1.43, "O#3": 1.434, "Ga#4": 1.892, "Zr#5": 2.391}, "principal_axes": [{"axis": "-0.99 -0.11 0.09", "force_constant_eV/Å²": 35.9, "own_wavenumber_cm⁻¹": 902, "quartiles_cm⁻¹": [740, 1010, 1010]}, {"axis": "-0.14 0.77 -0.62", "force_constant_eV/Å²": 22.8, "own_wavenumber_cm⁻¹": 719, "quartiles_cm⁻¹": [430, 880, 880]}, {"axis": "0.00 0.63 0.78", "force_constant_eV/Å²": 14.4, "own_wavenumber_cm⁻¹": 571, "quartiles_cm⁻¹": [370, 590, 710]}]}], "bonds_by_method_Å": {"mean from C#1 to O#2 and O#3": {"r²SCAN": 1.432, "HSE06": 1.422, "PBEsol": 1.423, "RPBE": 1.437}}, "host_crystal": {"primitive_cell_Å": ["5.1534 0.0000 -0.0098", "0.0000 5.2249 0.0000", "-0.8617 0.0000 5.2606"], "supercell_matrices": {"72 sites": [[-1, 1, 1], [-1, -1, 1], [1, 0, 2]]}}, "run_times": ["r²SCAN relaxation, force constants and local modes, in VASP, in the small cell (72 atoms): 2,202 s on 16 vCPUs (AMD EPYC).", "HSE06 relaxation and displacements, in VASP, in the small cell (72 atoms): 3,899 s on 32 vCPUs (AMD EPYC).", "PBEsol relaxation and displacements, in VASP, in the small cell (72 atoms): 765 s on 16 vCPUs (AMD EPYC).", "RPBE relaxation and displacements, in VASP, in the small cell (72 atoms): 796 s on 16 vCPUs (AMD EPYC).", "r²SCAN single point at another spin, in VASP, in the small cell (72 atoms): 155 s on 16 vCPUs (Intel Xeon)."]}